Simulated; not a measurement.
{"formula": "Ba2Bi2O7", "space_group": "Imma", "property": "Seebeck coefficient against doping and temperature", "of": {"carriers": "holes"}, "method": {"name": "Boltzmann equation at a constant relaxation time, on HSE06's bands with spin–orbit coupling, as our own script fitted them to its levels and r²SCAN's", "program": "The DFT code and BoltzTraP2 26.3.1", "known_error": "In our tests on 16 doped crystals with gaps under 1 eV in r²SCAN, it missed 66 measured coefficients by 20 μV/K in the median, and nine in ten by under 70."}, "notes": ["BoltzTraP2 interpolated the bands from 125 k-points that symmetry leaves distinct, and misses further points near the edges by about 2 meV.", "Each mass is that of one parabolic band with as many holes and the same conductivity or Seebeck coefficient.", "The values without an axis are for grains of all orientations side by side.", "While one sign of carrier conducts, the coefficient depends on how the relaxation time changes with energy, and not on its length. The second set of values has scattering in proportion to the density of states, which in doped crystals missed measurements by more, nearly always falling short, and sometimes had the wrong sign.", "The highest power factor is sought among the dopings of 10¹⁷ to 10²¹ per cm³ that give the coefficient the carriers' own sign, and leave the Fermi level within 0.5 eV of the gap.", "Doping only moves the Fermi level in the static crystal's bands, which is crude at 10²¹ per cm³. Phonon drag and polarons are left out, and whether the crystal can be so doped or so heated isn't calculated."], "caution": "Some of these results are doubtful; see the notes after them.", "values": {"net_doping_per_cm3": [1e+18, 1e+19, 1e+20, 1e+21], "seebeck_coefficient_microvolt_per_K": {"300 K": [665, 467, 270, 82], "600 K": [728, 529, 331, 137], "900 K": [764, 569, 371, 176]}, "seebeck_coefficient_with_scattering_by_density_of_states_microvolt_per_K": {"300 K": [612, 415, 227, 66], "600 K": [694, 495, 298, 105], "900 K": [637, 532, 335, 138]}, "seebeck_coefficient_by_axis_microvolt_per_K": {"a": {"300 K": [658, 460, 265, 89], "600 K": [743, 545, 348, 164], "900 K": [788, 600, 403, 213]}, "b": {"300 K": [656, 458, 262, 68], "600 K": [719, 520, 322, 131], "900 K": [760, 568, 370, 179]}, "c": {"300 K": [668, 470, 273, 85], "600 K": [728, 530, 332, 136], "900 K": [763, 566, 367, 171]}}, "conductivity_over_relaxation_time_1e18_per_ohm_m_s": {"300 K": [0.017, 0.17, 1.6, 14], "600 K": [0.013, 0.13, 1.3, 11], "900 K": [0.0098, 0.097, 0.96, 8.4]}, "conductivity_over_relaxation_time_by_axis_1e18_per_ohm_m_s": {"a": {"300 K": [0.0034, 0.034, 0.33, 2.7], "600 K": [0.0027, 0.027, 0.27, 2.4], "900 K": [0.0023, 0.023, 0.23, 2.1]}, "b": {"300 K": [0.0097, 0.096, 0.94, 7.3], "600 K": [0.0069, 0.069, 0.68, 5.5], "900 K": [0.0051, 0.051, 0.5, 4.3]}, "c": {"300 K": [0.037, 0.37, 3.6, 31], "600 K": [0.029, 0.29, 2.9, 25], "900 K": [0.022, 0.22, 2.1, 19]}}, "undoped_seebeck_coefficient_microvolt_per_K": {"900 K": -636}, "undoped_seebeck_coefficient_with_scattering_by_density_of_states_microvolt_per_K": {"900 K": -805}, "undoped_seebeck_coefficient_by_axis_microvolt_per_K": {"a": {"900 K": -803}, "b": {"900 K": -748}, "c": {"900 K": -420}}, "undoped_conductivity_over_relaxation_time_1e18_per_ohm_m_s": {"900 K": 0.0012}, "undoped_conductivity_over_relaxation_time_by_axis_1e18_per_ohm_m_s": {"a": {"900 K": 0.00097}, "b": {"900 K": 0.0012}, "c": {"900 K": 0.0014}}, "undoped_carriers_of_each_sign_per_cm3": {"900 K": 1.4e+16}, "fermi_level_below_the_valence_band_top_eV": {"300 K": [-0.14, -0.08, -0.01, 0.08], "600 K": [-0.33, -0.21, -0.09, 0.06], "900 K": [-0.55, -0.37, -0.19, 0.01]}, "conductivity_mass_in_electron_masses": {"300 K": [1.7, 1.7, 1.7, 2.0], "600 K": [2.2, 2.2, 2.2, 2.6], "900 K": [2.9, 2.9, 2.9, 3.3]}, "seebeck_mass_in_electron_masses": {"300 K": [3.8, 3.8, 3.7, 2.9], "600 K": [3.1, 3.1, 3.0, 2.7], "900 K": [2.8, 2.8, 2.8, 2.6]}, "highest_power_factor_over_relaxation_time_1e10_W_per_m_K2_s": {"300 K": 15, "600 K": 22, "900 K": 26}, "doping_at_that_power_factor_per_cm3": {"300 K": 3e+20, "600 K": 6e+20, "900 K": 9e+20}, "seebeck_coefficient_at_that_power_factor_microvolt_per_K": {"300 K": 175, "600 K": 184, "900 K": 188}, "gap_of_these_bands_eV": 1.47}, "structure": {"cell": {"a": 8.011, "b": 11.038, "c": 8.175}, "sites": [["Ba", "4a", 0, 0, 0], ["Ba", "4c", 0.25, 0.25, 0.25], ["Bi", "4b", 0, 0, 0.5], ["Bi", "4d", 0.25, 0.25, 0.75], ["O", "4e", 0, 0.25, 0.8512], ["O", "8h", 0, 0.0915, 0.2851], ["O", "16j", 0.204, 0.1192, 0.5673]], "relaxed_in": "r²SCAN", "starting_structure": "a guess, made by putting other elements into another crystal's structure, and relaxing or resizing it with learned potentials"}, "ground_state": {"method": "r²SCAN", "program": "dft", "energy_above_hull_meV_per_atom": 0, "magnetic_order": "none"}, "notes_on_the_results": {"notes": ["The bands are r²SCAN's, corrected by a fit to HSE06's own levels at 48 k-points. Near the edges the fit misses a point that is left out of it by about 14 meV, on average.", "The bands have a gap of 1.47 eV, against a gap of 0.63 eV in r²SCAN with spin–orbit coupling.", "Within 0.3 eV of their top, the valence bands have maxima at a point near k = (0.01, 0, 0.35) (2 valleys), at the zone-boundary point k = (0.5, 0.5, 0.5) (2 valleys, 0.15 eV lower) and at the zone-boundary point k = (0.5, 0, 0.5) (2 valleys, 0.27 eV lower). Here k is in the reciprocal axes of the conventional cell. Near the valence band's top the fit misses one of HSE06's own levels by 54 meV, so a valley there may be only the fit's, and the holes' masses and coefficients may be well off. Valleys with a barrier of under 15 meV between them count as one.", "At 900 K and light doping, the undoped crystal's own electrons and holes shrink the second set's values, which then hang on the gap.", "The undoped values hang on the gap, and the coefficient above all on the assumption that electrons and holes have the same relaxation time. At 900 K they hold only for a perfect crystal, since a real one's defects can outnumber so few carriers. At 900 K the coefficient can be tens of μV/K off, since the sums count no state over 18 kT from the Fermi level. At 300 and 600 K the gap is too wide for the sums to give them.", "The remaining notes are on the crystal's structure and ground state.", "At its size, the gap in r²SCAN is typically 20 to 40% too narrow, by our tests, and can be under half the real one."]}, "run_times": {"this_property": ["r²SCAN+SOC single point with band energies, 5 runs (22 atoms, 4×4×4 k-mesh): from 46 s (bands at 31 k-points) to 84 s (bands at 58 k-points) on 16 vCPUs (Intel Xeon), summing to 5.2 min.", "Gaussian-process model of a hybrid's correction to the bands, 4 runs: 1 to 2 s each on 4 vCPUs, summing to 6 s.", "HSE06+SOC single point with band energies, 6 runs (22 atoms, 16 k-points, light settings): from 2.3 min to 3.1 min (both of those: bands at 6 k-points) on 32 vCPUs (Intel Xeon), summing to 16 min.", "BoltzTraP2, band interpolation and Boltzmann transport (22 atoms, 20 bands, 125 irreducible k-points): 7 s on 4 vCPUs (AMD EPYC).", "BoltzTraP2, band interpolation and search for valleys (22 atoms, 20 bands, 125 irreducible k-points): 2 s on 4 vCPUs (AMD EPYC).", "Together these used 10 vCPU-hours."]}}